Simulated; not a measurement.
{"formula": "Fr2AgGaF6", "space_group": "Fm-3m", "property": "Bader charges", "method": {"name": "r²SCAN, with Bader's analysis of the density", "program": "our DFT code", "known_error": "In our tests on over 100 crystals, our DFT code's and VASP's mean charges of an element differed by 0.01 e in the median, and by about 0.3 e at most, in perchlorates, where our DFT code's match a calculation with all the electrons."}, "notes": ["A Bader charge is not an oxidation state: in a salt it's usually smaller, and in an alloy it also counts how the atoms share the space.", "Our own script averages the atoms' charges, and gives any maximum of the density on a bond between two like atoms of a non-metal or metalloid to those atoms.", "The values leave out spin–orbit coupling.", "The remaining notes are on the crystal's structure and ground state.", "Nearly all the compounds of Fr from which the hull is built are copies of like elements' compounds, so a missing competing phase is likelier than usual.", "r²SCAN puts Cu's and Ag's filled d levels too high, so such a compound's gap is typically 1 to 2 eV too narrow, and can close."], "structure": {"cell": {"a": 8.903}, "sites": [["Fr", "8c", 0.25, 0.25, 0.25], ["Ag", "4a", 0, 0, 0], ["Ga", "4b", 0.5, 0.5, 0.5], ["F", "24e", 0.2848, 0, 0]], "relaxed_in": "r²SCAN", "starting_structure": "a guess, made by putting other elements into another crystal's structure, with its cell estimated from like compounds, by learned potentials and a fit to DFT's volumes"}, "values": {"mean_charges_e": {"Fr": 0.94, "Ag": 0.81, "Ga": 2.17, "F": -0.81}, "mean_basin_volumes_Å3": {"Fr": 33.9, "Ag": 19.6, "Ga": 6.6, "F": 13.7}}, "ground_state": {"method": "r²SCAN", "program": "our DFT code", "energy_above_hull_meV_per_atom": 0, "magnetic_order": "none"}, "run_times": {"this_property": ["Our DFT code, r²SCAN single point with Bader charges (10 atoms, 6×6×6 k-mesh): 15 s on 4 vCPUs (Intel Xeon)."]}}